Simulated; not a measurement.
{"property": "energy of slip along a plane", "host": "SiC", "host_structure": "4H", "slip": "slip by 1/3[2 -1 -1 0] on (0 0 0 1), in the shuffle set", "condition": "−3% of normal strain", "series": ["The slip by 1/3[2 -1 -1 0] on (0 0 0 1), in the shuffle set in 4H-SiC, by normal strain"], "definition": "It's the generalised stacking-fault energy: the excess over the perfect crystal, for each unit of area, as the crystal above a plane slips on that below. Its highest value is the unstable fault energy, and isn't a dislocation's Peierls barrier. On the straight path the atoms and the cell relax only along the normal. Its second half mirrors its first. On the free path they also relax sideways, at right angles to the vector. No atom relaxes along the vector, and the plane keeps its smallest cell, so a lower route may exist. Where the plane has unlike gaps between its layers of atoms, the curve is for one of them, which the structure shows. The strain lies along the normal, with the plane's lattice held. Every functional's energy is at r²SCAN's constant normal stress, and counts the work done against that, which is most of the strain's effect, so their agreement on it says little.", "method": "r²SCAN, with plane waves and PAW, in a leaning periodic cell of 16 atoms with no vacuum, and one slip plane in its 20 Å. The learned potential PET-MAD mapped 121 shifts, up to 1.1 Å to either side of the straight path, in the unstrained neutral crystal. Its lowest route gave the free path's starts. The plane waves faded out smoothly about a cutoff of 390 eV, with Gaussian smearing of 0.05 eV, and energies are taken to zero width. It was relaxed on 9×9×1 (generalised) k-points, and its energy is on 15×15×1 (generalised). The DFT code's search for lower electronic states ran on each final structure, and included magnetic ones. HSE06, PBEsol and LDA repeated the highest points as single points on r²SCAN's structures, at 390, 390 and 390 eV. The structures were scaled by 1.000 for PBEsol and 0.994 for LDA, which brings the pure host to that functional's own volume. HSE06 took the coarser mesh, and its energies add r²SCAN's change from that to the finer one. There is no spin–orbit coupling, and no vibration or temperature. Neighbours are listed out to 2.30 Å, or to 1.22 times the nearest one's distance if that is more.", "known_errors": "The energy of slip hasn't been checked against measurements. Cells half as long again moved six curves' tops by 0.3% on average. A search on a wider grid, with about four times the points, found no lower unbroken path for any of 20 curves drawn at random. The effect of strain or of carriers hasn't been checked against measurements.", "geometry_r2SCAN": {"vector_in_the_printed_cells_ang": [-1.539, 2.665, 0.0], "its_length_ang": 3.078, "gap_between_the_atomic_planes_ang": 1.855}, "straight_path": {"highest_energy_mJ_per_m2": {"r2SCAN": 4444, "HSE06": 4500, "PBEsol": 4005, "LDA": 4130}, "agreement": "The methods agree on the sign. They span 495, or 12% of their mean size.", "its_share_of_the_vector": 0.5, "steepest_slope_r2SCAN_GPa": 46.74, "curve_r2SCAN": {"share_of_the_vector": [0.083, 0.167, 0.25, 0.333, 0.417, 0.5], "energy_mJ_per_m2": [209, 830, 1813, 2993, 4021, 4444], "restoring_stress_GPa": [16.27, 31.84, 43.85, 45.86, 31.1, 0.0], "expansion_along_the_normal_ang": [0.0, 0.0, 0.02, 0.04, 0.06, 0.07], "gap_on_the_mesh_eV": [2.76, 2.37, 1.92, 1.48, 1.11, 1.19], "shortest_distance_across_the_plane_ang": ["Si–C 1.87", "Si–C 1.90", "Si–C 1.98", "Si–C 2.09", "Si–C 2.24", "Si–C 2.41"]}, "at_the_highest_point_r2SCAN": {"on_the_coarser_mesh_mJ_per_m2": 4444, "nearest_inequivalent_atoms": [{"element": "Si", "height_ang": -3.43, "neighbours_ang": "1 C at 1.854, 3 C at 1.871", "bader_charge_e": 2.92}, {"element": "C", "height_ang": -1.57, "neighbours_ang": "1 Si at 1.854, 3 Si at 1.891", "bader_charge_e": -2.85}, {"element": "Si", "height_ang": -0.93, "neighbours_ang": "3 C at 1.891", "bader_charge_e": 2.64}, {"element": "C", "height_ang": 0.93, "neighbours_ang": "3 Si at 1.877", "bader_charge_e": -2.69}, {"element": "Si", "height_ang": 1.53, "neighbours_ang": "1 C at 1.853, 3 C at 1.877", "bader_charge_e": 2.9}, {"element": "C", "height_ang": 3.39, "neighbours_ang": "1 Si at 1.853, 3 Si at 1.873", "bader_charge_e": -2.92}], "cell_ang": [[3.078, 0.0, 0.0], [1.539, 2.665, 0.0], [-0.769, 1.333, 19.62]], "atoms_ang": ["C 3.078 1.777 0.889", "Si 1.539 2.665 1.475", "C 1.539 2.665 3.325", "Si 1.539 0.888 3.922", "C 1.539 0.888 5.777", "Si 1.539 2.665 6.363", "C 1.539 2.665 8.217", "Si 3.078 1.777 8.863", "C 2.308 3.110 10.714", "Si 2.308 1.333 11.320", "C 2.308 1.333 13.173", "Si 0.769 2.221 13.767", "C 0.769 2.221 15.622", "Si 2.308 1.333 16.208", "C 2.308 1.333 18.057", "Si 2.308 3.110 18.654"]}}, "free_path": {"highest_energy_mJ_per_m2": {"r2SCAN": 4096, "HSE06": 4160, "PBEsol": 3676, "LDA": 3793}, "agreement": "The methods agree on the sign. They span 484, or 12% of their mean size.", "its_share_of_the_vector": 0.5, "curve_r2SCAN": {"share_of_the_vector": [0.083, 0.167, 0.25, 0.333, 0.417, 0.5, 0.583, 0.667, 0.75, 0.833, 0.917], "energy_mJ_per_m2": [209, 823, 1778, 2879, 3766, 4096, 3766, 2879, 1778, 823, 209], "restoring_stress_GPa": [16.2, 31.32, 41.98, 41.45, 25.21, 0.0, -25.22, -41.45, -41.98, -31.32, -16.2], "expansion_along_the_normal_ang": [0.0, 0.0, 0.01, 0.02, 0.03, 0.04, 0.03, 0.02, 0.01, 0.0, 0.0], "move_to_the_side_ang": [-0.01, -0.04, -0.1, -0.21, -0.34, -0.41, -0.34, -0.21, -0.1, -0.04, -0.01], "gap_on_the_mesh_eV": [2.76, 2.35, 1.87, 1.39, 1.07, 1.19, 1.07, 1.39, 1.87, 2.35, 2.76], "shortest_distance_across_the_plane_ang": ["Si–C 1.87", "Si–C 1.90", "Si–C 1.97", "Si–C 2.08", "Si–C 2.23", "Si–C 2.40", "Si–C 2.23", "Si–C 2.08", "Si–C 1.97", "Si–C 1.90", "Si–C 1.87"]}, "at_the_highest_point_r2SCAN": {"on_the_coarser_mesh_mJ_per_m2": 4096, "nearest_inequivalent_atoms": [{"element": "Si", "height_ang": -3.39, "neighbours_ang": "1 C at 1.852, 3 C at 1.872", "bader_charge_e": 2.92}, {"element": "C", "height_ang": -1.53, "neighbours_ang": "1 Si at 1.840, 1 Si at 1.852, 2 Si at 1.906", "bader_charge_e": -2.86}, {"element": "Si", "height_ang": -0.91, "neighbours_ang": "1 C at 1.840, 2 C at 1.906", "bader_charge_e": 2.67}, {"element": "C", "height_ang": 0.91, "neighbours_ang": "1 Si at 1.858, 2 Si at 1.898", "bader_charge_e": -2.69}, {"element": "Si", "height_ang": 1.54, "neighbours_ang": "1 C at 1.851, 1 C at 1.858, 2 C at 1.898", "bader_charge_e": 2.88}, {"element": "C", "height_ang": 3.39, "neighbours_ang": "1 Si at 1.851, 3 Si at 1.874", "bader_charge_e": -2.92}], "cell_ang": [[3.078, 0.0, 0.0], [1.539, 2.665, 0.0], [-0.415, 1.537, 19.587]], "atoms_ang": ["C 3.084 1.781 0.905", "Si 1.545 2.669 1.494", "C 1.546 2.669 3.342", "Si 1.545 0.892 3.941", "C 1.540 0.889 5.794", "Si 1.539 2.665 6.383", "C 1.588 2.694 8.234", "Si 3.167 1.828 8.859", "C 2.661 3.313 10.679", "Si 2.637 1.522 11.306", "C 2.668 1.540 13.157", "Si 1.129 2.429 13.751", "C 1.129 2.429 15.605", "Si 2.668 1.540 16.193", "C 2.668 1.541 18.041", "Si 2.669 3.318 18.639"]}}, "perfect_crystal_r2SCAN": {"space_group": "P6_3mc (186)", "unstrained_cell_to_which_the_indices_refer": {"a_ang": 3.078, "b_ang": 3.078, "c_ang": 10.076, "alpha": 90.0, "beta": 90.0, "gamma": 120.0}, "bulk_modulus_at_fixed_shape_and_sites_GPa": 227, "unstrained_gap_eV": 2.61, "stress_xx_yy_zz_GPa_tension_positive": [-1.9, -1.9, -18.3], "atoms": [{"element": "C", "neighbours_ang": "1 Si at 1.855, 3 Si at 1.871", "bader_charge_e": -2.92}, {"element": "Si", "neighbours_ang": "1 C at 1.850, 3 C at 1.871", "bader_charge_e": 2.93}, {"element": "Si", "neighbours_ang": "1 C at 1.855, 3 C at 1.874", "bader_charge_e": 2.92}]}, "run_times": ["r²SCAN relaxation of the perfect crystal, in the DFT code (8 atoms): 12 s on 8 vCPUs (AMD EPYC).", "a search of paths of slip on the learned potential PET-MAD (16 atoms): 24 s on 16 vCPUs (Intel Xeon).", "r²SCAN single points of the perfect crystal, in the DFT code (8 atoms): 16 s on 8 vCPUs (AMD EPYC).", "r²SCAN relaxations and single points along a slip, in the DFT code, 3 runs (16 atoms): 19 to 170 s each on 16 vCPUs (AMD EPYC).", "HSE06 single points on r²SCAN's structures, in the DFT code (16 atoms): 22 s on one H200.", "PBEsol search for the perfect crystal's volume, in the DFT code (8 atoms): 4 s on 8 vCPUs (AMD EPYC).", "PBEsol single points on r²SCAN's structures, in the DFT code (16 atoms): 26 s on 16 vCPUs (AMD EPYC).", "LDA search for the perfect crystal's volume, in the DFT code (8 atoms): 5 s on 8 vCPUs (AMD EPYC).", "LDA single points on r²SCAN's structures, in the DFT code (16 atoms): 19 s on 16 vCPUs (AMD EPYC)."]}